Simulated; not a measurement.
{"material": "amorphous Si₆₁La₂₃Al₁₆ oxide", "family": "silicate, aluminate and oxynitride glasses", "design": {"Al": 16, "Mg": 0, "Sr": 0, "La": 23, "Y": 0, "Sc": 0, "Ta": 0, "Ti": 0, "nitrogen": 0}, "nominal_atomic_percent": {"Si": 21.75, "La": 8.2, "Al": 5.7, "O": 64.35}, "method": "One small cell of this glass, which a learned potential quenched from the melt. r²SCAN in the DFT code relaxed the atoms without spin, in a cell whose volume the potential had set, and HSE06 was run on the result. A gap lies between a cell's highest filled and lowest empty levels at Γ, so tail and defect states count. The formation energy is from the elements' crystals and O₂ and N₂ molecules, with no correction. The quench is many orders of magnitude faster than any real melt's, and the glass has no hydrogen or pores, so a deposited film may be denser or lighter. This composition may crystallise or unmix when it is really melted.", "check_against_measurements": "None of these values has been checked against measurements.", "atoms_in_the_cell": {"Al": 5, "La": 7, "O": 52, "Si": 17}, "shows_crystalline_order": false, "formation_energy_ev_per_atom": -3.156, "r2scan_gap_ev": 4.176, "hse06_gap_ev": 5.279, "relaxation": {"converged": true, "steps": 11, "energy_change_ev": -0.139, "largest_force_left_ev_per_angstrom": 0.026}, "structure_from_the_learned_potential": {"cubic_cell_side_angstrom": 10.611, "positions_angstrom": {"Al": [[5.963, 9.905, 5.018], [4.6, 7.092, 3.526], [6.698, 3.26, 8.505], [6.49, 8.967, 0.409], [7.649, 6.018, 2.568]], "La": [[3.748, 9.769, 2.126], [0.382, 0.41, 3.039], [6.602, 5.877, 5.675], [2.207, 5.827, 1.128], [9.688, 5.024, 7.705], [9.294, 3.29, 0.401], [4.396, 3.004, 3.487]], "O": [[4.142, 8.504, 8.395], [5.84, 10.584, 0.537], [6.957, 2.265, 7.093], [2.119, 7.615, 5.961], [4.359, 0.625, 8.425], [9.412, 6.981, 9.226], [0.668, 2.121, 1.245], [5.76, 1.089, 4.879], [3.648, 3.39, 8.828], [5.607, 2.173, 1.864], [8.725, 4.707, 5.564], [1.424, 5.216, 5.313], [0.167, 3.247, 9.08], [2.855, 3.694, 1.535], [3.226, 9.979, 6.437], [8.386, 4.392, 2.919], [0.058, 5.368, 0.274], [0.478, 3.117, 6.586], [8.187, 2.288, 4.674], [0.645, 9.655, 6.494], [10.129, 0.948, 7.865], [4.938, 8.774, 4.037], [8.318, 6.234, 0.953], [6.007, 3.668, 5.115], [7.201, 8.605, 1.943], [7.252, 8.44, 9.577], [3.126, 5.482, 7.272], [2.35, 7.874, 10.22], [0.604, 9.553, 9.217], [8.034, 1.513, 0.882], [10.525, 3.339, 4.085], [4.872, 8.174, 0.316], [3.961, 6.011, 9.614], [4.028, 6.092, 4.913], [6.125, 2.374, 9.878], [8.296, 7.132, 3.767], [10.607, 7.888, 0.684], [2.808, 1.273, 2.479], [2.02, 1.546, 8.076], [5.664, 4.689, 7.924], [7.54, 9.557, 4.476], [8.184, 4.057, 8.986], [9.596, 9.375, 2.906], [5.946, 6.026, 3.099], [7.805, 6.858, 7.345], [3.009, 1.528, 10.521], [9.05, 9.167, 7.794], [1.559, 9.871, 1.157], [5.777, 9.606, 6.722], [2.455, 2.822, 4.766], [3.274, 7.278, 2.423], [1.943, 9.683, 4.155]], "Si": [[2.289, 2.19, 1.221], [2.691, 6.126, 5.841], [1.081, 8.903, 10.6], [9.667, 6.647, 0.207], [3.355, 1.785, 8.962], [2.006, 9.233, 5.693], [10.432, 9.966, 7.837], [3.932, 7.68, 9.736], [8.247, 7.936, 8.454], [6.744, 2.252, 5.511], [8.173, 8.716, 3.268], [8.918, 3.706, 4.295], [6.42, 1.518, 0.628], [0.562, 2.185, 7.959], [4.425, 9.871, 7.518], [4.132, 4.868, 8.395], [1.145, 3.596, 5.16]]}}, "structure_relaxed_by_dft": {"cubic_cell_side_angstrom": 10.611, "positions_angstrom": {"Al": [[5.98, 9.908, 5.003], [4.629, 7.088, 3.5], [6.669, 3.213, 8.515], [6.485, 9.024, 0.428], [7.698, 6.032, 2.573]], "La": [[3.717, 9.728, 2.118], [0.393, 0.438, 3.146], [6.64, 5.893, 5.648], [2.21, 5.785, 1.078], [9.649, 4.993, 7.823], [9.294, 3.254, 0.487], [4.392, 2.988, 3.534]], "O": [[4.164, 8.529, 8.402], [5.758, 0.004, 0.614], [6.954, 2.235, 7.098], [2.16, 7.581, 5.931], [4.345, 0.645, 8.425], [9.371, 7.042, 9.227], [0.668, 2.131, 1.32], [5.787, 1.09, 4.862], [3.584, 3.435, 8.849], [5.607, 2.277, 1.874], [8.717, 4.706, 5.634], [1.54, 5.155, 5.236], [0.123, 3.184, 9.096], [2.835, 3.69, 1.584], [3.199, 9.966, 6.456], [8.366, 4.396, 2.981], [0.088, 5.379, 0.091], [0.471, 3.176, 6.618], [8.215, 2.277, 4.702], [0.63, 9.59, 6.455], [10.157, 0.931, 7.796], [4.94, 8.782, 4.006], [8.392, 6.187, 0.966], [6.046, 3.671, 5.099], [7.248, 8.619, 1.924], [7.23, 8.547, 9.564], [3.162, 5.486, 7.251], [2.374, 7.898, 10.23], [0.588, 9.52, 9.186], [7.952, 1.548, 0.791], [10.51, 3.372, 4.113], [4.886, 8.174, 0.333], [3.98, 6.035, 9.6], [4.099, 6.089, 4.906], [5.975, 2.363, 9.859], [8.377, 7.15, 3.734], [0.027, 7.866, 0.688], [2.849, 1.249, 2.468], [2.034, 1.567, 8.04], [5.663, 4.655, 7.927], [7.553, 9.516, 4.489], [8.147, 4.005, 9.053], [9.597, 9.458, 2.89], [6.002, 6.061, 3.106], [7.732, 6.884, 7.381], [2.958, 1.565, 10.511], [9.022, 9.178, 7.747], [1.542, 9.904, 1.123], [5.762, 9.632, 6.713], [2.374, 2.654, 4.773], [3.28, 7.2, 2.414], [1.976, 9.642, 4.153]], "Si": [[2.285, 2.181, 1.252], [2.75, 6.098, 5.804], [1.079, 8.906, 10.596], [9.693, 6.645, 0.169], [3.343, 1.81, 8.966], [2.015, 9.193, 5.689], [10.423, 9.946, 7.802], [3.946, 7.705, 9.74], [8.202, 7.981, 8.455], [6.759, 2.249, 5.514], [8.208, 8.729, 3.254], [8.907, 3.716, 4.352], [6.332, 1.556, 0.624], [0.561, 2.182, 7.944], [4.415, 9.895, 7.514], [4.145, 4.875, 8.389], [1.157, 3.551, 5.164]]}}, "run_times": ["a learned potential's quench at 7 K/ps in LAMMPS, 4 melts to a run, 4 runs (401 atoms): 3,659 to 3,731 s each on 4 vCPUs (AMD EPYC).", "a learned potential's quench of 6 small cells in LAMMPS (81 atoms): 297 s on 4 vCPUs (AMD EPYC).", "r²SCAN relaxation, 6 runs (79 to 81 atoms): 24 to 92 s each on 16 vCPUs (AMD EPYC, Intel Xeon).", "r²SCAN single point, 6 runs (79 to 81 atoms): 6 to 9 s each on 16 vCPUs (AMD EPYC).", "HSE06 single point, 6 runs (79 to 81 atoms): 12 to 23 s each on 16 vCPUs (AMD EPYC)."]}